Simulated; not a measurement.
{"series": "Wet etching by F⁻, with 3 further water molecules: SiH₂(OH) bound to a larger piece of Si or SiGe", "what_changes": "the group that leaves", "about": "These values are gathered from the members' own records, and the series may have further members that aren't given here. A pair of members is compared in the methods that have both. The methods disagree on it if two put it in opposite orders, each by more than any stated margin, and it's otherwise too close to tell if one is within that margin. Signs are counted likewise. A percentage is null where the mean size is within the margin. Agreement between methods doesn't show that they're right.", "quantities": [{"quantity": "the free-energy barrier at 25 °C, in kJ/mol, as the largest rise from the separate reactants, their complex or an intermediate", "methods_and_checks": ["Each cluster is a free molecule, whose name gives the bond that breaks after a dash, or as atoms 1 and 2 of its SMILES, and one step's rate isn't a film's etch rate. The functionals' values are def2-TZVPD single points by PySCF 2.15.1, in SMD water unless another continuum is named, on B3LYP-D4's structures, which a learned potential proposed, and with B3LYP-D4's vibrations. Any CCSD(T) is Psi4 1.11's DLPNO, with MP2's correction to the basis limit and ωB97M-V's solvation. The separate reactants are the cluster alone, and the etchant with its waters, each at 1 mol/L but for water, which is pure. Every method's barrier is along the path whose top is the lowest found by ωB97M-V, though it may start from a minimum beside that path, and every method's highest free energy is on that same path, which needn't be the lowest by the other methods. These calculations missed their check against measurements. ωB97M-V's barriers are 13 kJ/mol (17%) off on average for molecules in water, and order 49 of 53 clearly different pairs rightly, but its differences are about as far off as the measured ones are large. Against films' etch rates it's 27 kJ/mol (30%) off for Si, Ge and their compounds, and 44 (54%) too low for metals' oxides. It orders only 24 of 35 clear pairs of films rightly, and wrongly makes nitride faster than silica in dilute HF, and Ge slower than Si in H₂O₂."], "members": [{"member": "SiH₂(OH)–SiH₃", "note": "Associative.", "ωB97M-V": 48.2, "PBE0-D3(BJ)": 52.6, "r²SCAN-D4": 47.5, "LC-ωPBE-D3(BJ)": 70.6, "CCSD(T)": 58.2, "ωB97M-V in C-PCM": 41.5}, {"member": "SiH₂(OH)–SiH₂SiH₃", "note": "Associative.", "ωB97M-V": 45.2, "PBE0-D3(BJ)": 52.3, "r²SCAN-D4": 45.9, "LC-ωPBE-D3(BJ)": 71.3, "CCSD(T)": 53.5, "ωB97M-V in C-PCM": 41.3}, {"member": "SiH₂(OH)–SiH(SiH₃)₂", "note": "Associative.", "ωB97M-V": 35.8, "PBE0-D3(BJ)": 41.8, "r²SCAN-D4": 34.9, "LC-ωPBE-D3(BJ)": 57.1, "CCSD(T)": 43.8, "ωB97M-V in C-PCM": 35.8}, {"member": "SiH₂(OH)–Si(SiH₃)₃", "note": "Associative. Its record lists a doubt.", "ωB97M-V": 43.0, "PBE0-D3(BJ)": 49.4, "r²SCAN-D4": 46.6, "LC-ωPBE-D3(BJ)": 64.9, "ωB97M-V in C-PCM": 50.0}, {"member": "SiH₂(OH)–Si(SiH₃)₂GeH₃", "note": "Associative. Its record lists a doubt.", "ωB97M-V": 33.5, "PBE0-D3(BJ)": 41.2, "r²SCAN-D4": 33.5, "LC-ωPBE-D3(BJ)": 48.5, "ωB97M-V in C-PCM": 31.7}, {"member": "SiH₂(OH)–Si(SiH₃)(GeH₃)₂", "note": "Associative.", "ωB97M-V": 48.8, "PBE0-D3(BJ)": 54.8, "r²SCAN-D4": 48.5, "LC-ωPBE-D3(BJ)": 72.8, "ωB97M-V in C-PCM": 38.7}, {"member": "SiH₂(OH)–Si(GeH₃)₃", "note": "Associative.", "ωB97M-V": 38.6, "PBE0-D3(BJ)": 46.0, "r²SCAN-D4": 37.9, "LC-ωPBE-D3(BJ)": 59.1, "ωB97M-V in C-PCM": 36.9}, {"member": "SiH₂(OH)–Ge(SiH₃)₃", "note": "Associative.", "ωB97M-V": 32.8, "PBE0-D3(BJ)": 39.2, "r²SCAN-D4": 32.4, "LC-ωPBE-D3(BJ)": 42.5, "ωB97M-V in C-PCM": 33.4}, {"member": "SiH₂(OH)–Ge(GeH₃)₃", "note": "Associative.", "ωB97M-V": 47.7, "PBE0-D3(BJ)": 52.6, "r²SCAN-D4": 45.1, "LC-ωPBE-D3(BJ)": 57.5, "ωB97M-V in C-PCM": 37.7}], "agreement": {"margin": 4.0, "all methods": {"on_each_member's_sign": {"agree": 9, "disagree": 0}, "on_each_pair's_order": {"agree": 16, "disagree": 4, "too_close_to_tell": 16}}, "PBE0-D3(BJ) against ωB97M-V": {"on_each_member's_sign": {"agree": 9, "disagree": 0}, "on_each_pair's_order": {"agree": 22, "disagree": 0, "too_close_to_tell": 14}, "mean_difference": 6.26, "mean_absolute_difference_as_percent_of_the_mean_size": 15.1, "mean_absolute_difference_in_changes_between_members_as_percent_of_their_mean_size": 16.8}, "r²SCAN-D4 against ωB97M-V": {"on_each_member's_sign": {"agree": 9, "disagree": 0}, "on_each_pair's_order": {"agree": 22, "disagree": 0, "too_close_to_tell": 14}, "mean_difference": -0.144, "mean_absolute_difference_as_percent_of_the_mean_size": 2.6, "mean_absolute_difference_in_changes_between_members_as_percent_of_their_mean_size": 22.7}, "LC-ωPBE-D3(BJ) against ωB97M-V": {"on_each_member's_sign": {"agree": 9, "disagree": 0}, "on_each_pair's_order": {"agree": 22, "disagree": 1, "too_close_to_tell": 13}, "mean_difference": 19.0, "mean_absolute_difference_as_percent_of_the_mean_size": 45.7, "mean_absolute_difference_in_changes_between_members_as_percent_of_their_mean_size": 89.8}, "ωB97M-V in C-PCM against ωB97M-V": {"on_each_member's_sign": {"agree": 9, "disagree": 0}, "on_each_pair's_order": {"agree": 17, "disagree": 3, "too_close_to_tell": 16}, "mean_difference": -2.96, "mean_absolute_difference_as_percent_of_the_mean_size": 11.2, "mean_absolute_difference_in_changes_between_members_as_percent_of_their_mean_size": 83.6}, "CCSD(T) against ωB97M-V": {"on_each_member's_sign": {"agree": 3, "disagree": 0}, "on_each_pair's_order": {"agree": 2, "disagree": 0, "too_close_to_tell": 1}, "mean_difference": 8.77, "mean_absolute_difference_as_percent_of_the_mean_size": 20.4, "mean_absolute_difference_in_changes_between_members_as_percent_of_their_mean_size": 16.1}}}, {"quantity": "the path's highest free energy above the separate reactants at 25 °C, in kJ/mol", "methods_and_checks": ["Each cluster is a free molecule, whose name gives the bond that breaks after a dash, or as atoms 1 and 2 of its SMILES, and one step's rate isn't a film's etch rate. The functionals' values are def2-TZVPD single points by PySCF 2.15.1, in SMD water unless another continuum is named, on B3LYP-D4's structures, which a learned potential proposed, and with B3LYP-D4's vibrations. Any CCSD(T) is Psi4 1.11's DLPNO, with MP2's correction to the basis limit and ωB97M-V's solvation. The separate reactants are the cluster alone, and the etchant with its waters, each at 1 mol/L but for water, which is pure. Every method's barrier is along the path whose top is the lowest found by ωB97M-V, though it may start from a minimum beside that path, and every method's highest free energy is on that same path, which needn't be the lowest by the other methods. These calculations missed their check against measurements. ωB97M-V's barriers are 13 kJ/mol (17%) off on average for molecules in water, and order 49 of 53 clearly different pairs rightly, but its differences are about as far off as the measured ones are large. Against films' etch rates it's 27 kJ/mol (30%) off for Si, Ge and their compounds, and 44 (54%) too low for metals' oxides. It orders only 24 of 35 clear pairs of films rightly, and wrongly makes nitride faster than silica in dilute HF, and Ge slower than Si in H₂O₂."], "members": [{"member": "SiH₂(OH)–SiH₃", "ωB97M-V": 48.2, "PBE0-D3(BJ)": 52.6, "r²SCAN-D4": 47.5, "LC-ωPBE-D3(BJ)": 70.6, "CCSD(T)": 58.2, "ωB97M-V in C-PCM": 41.5}, {"member": "SiH₂(OH)–SiH₂SiH₃", "ωB97M-V": 45.2, "PBE0-D3(BJ)": 52.3, "r²SCAN-D4": 45.9, "LC-ωPBE-D3(BJ)": 71.3, "CCSD(T)": 53.5, "ωB97M-V in C-PCM": 41.3}, {"member": "SiH₂(OH)–SiH(SiH₃)₂", "ωB97M-V": 35.8, "PBE0-D3(BJ)": 41.8, "r²SCAN-D4": 34.9, "LC-ωPBE-D3(BJ)": 57.1, "CCSD(T)": 43.8, "ωB97M-V in C-PCM": 35.8}, {"member": "SiH₂(OH)–Si(SiH₃)₃", "ωB97M-V": 43.0, "PBE0-D3(BJ)": 49.4, "r²SCAN-D4": 46.6, "LC-ωPBE-D3(BJ)": 64.9, "ωB97M-V in C-PCM": 50.0}, {"member": "SiH₂(OH)–Si(SiH₃)₂GeH₃", "ωB97M-V": 33.5, "PBE0-D3(BJ)": 41.2, "r²SCAN-D4": 33.5, "LC-ωPBE-D3(BJ)": 48.5, "ωB97M-V in C-PCM": 31.7}, {"member": "SiH₂(OH)–Si(SiH₃)(GeH₃)₂", "ωB97M-V": 48.8, "PBE0-D3(BJ)": 54.8, "r²SCAN-D4": 48.5, "LC-ωPBE-D3(BJ)": 72.8, "ωB97M-V in C-PCM": 38.7}, {"member": "SiH₂(OH)–Si(GeH₃)₃", "ωB97M-V": 38.6, "PBE0-D3(BJ)": 46.0, "r²SCAN-D4": 37.9, "LC-ωPBE-D3(BJ)": 59.1, "ωB97M-V in C-PCM": 36.9}, {"member": "SiH₂(OH)–Ge(SiH₃)₃", "ωB97M-V": 32.8, "PBE0-D3(BJ)": 39.2, "r²SCAN-D4": 32.4, "LC-ωPBE-D3(BJ)": 42.5, "ωB97M-V in C-PCM": 33.4}, {"member": "SiH₂(OH)–Ge(GeH₃)₃", "ωB97M-V": 47.7, "PBE0-D3(BJ)": 52.6, "r²SCAN-D4": 45.1, "LC-ωPBE-D3(BJ)": 57.5, "ωB97M-V in C-PCM": 37.7}], "agreement": {"margin": 4.0, "all methods": {"on_each_member's_sign": {"agree": 9, "disagree": 0}, "on_each_pair's_order": {"agree": 16, "disagree": 4, "too_close_to_tell": 16}}, "PBE0-D3(BJ) against ωB97M-V": {"on_each_member's_sign": {"agree": 9, "disagree": 0}, "on_each_pair's_order": {"agree": 22, "disagree": 0, "too_close_to_tell": 14}, "mean_difference": 6.26, "mean_absolute_difference_as_percent_of_the_mean_size": 15.1, "mean_absolute_difference_in_changes_between_members_as_percent_of_their_mean_size": 16.8}, "r²SCAN-D4 against ωB97M-V": {"on_each_member's_sign": {"agree": 9, "disagree": 0}, "on_each_pair's_order": {"agree": 22, "disagree": 0, "too_close_to_tell": 14}, "mean_difference": -0.144, "mean_absolute_difference_as_percent_of_the_mean_size": 2.6, "mean_absolute_difference_in_changes_between_members_as_percent_of_their_mean_size": 22.7}, "LC-ωPBE-D3(BJ) against ωB97M-V": {"on_each_member's_sign": {"agree": 9, "disagree": 0}, "on_each_pair's_order": {"agree": 22, "disagree": 1, "too_close_to_tell": 13}, "mean_difference": 19.0, "mean_absolute_difference_as_percent_of_the_mean_size": 45.7, "mean_absolute_difference_in_changes_between_members_as_percent_of_their_mean_size": 89.8}, "ωB97M-V in C-PCM against ωB97M-V": {"on_each_member's_sign": {"agree": 9, "disagree": 0}, "on_each_pair's_order": {"agree": 17, "disagree": 3, "too_close_to_tell": 16}, "mean_difference": -2.96, "mean_absolute_difference_as_percent_of_the_mean_size": 11.2, "mean_absolute_difference_in_changes_between_members_as_percent_of_their_mean_size": 83.6}, "CCSD(T) against ωB97M-V": {"on_each_member's_sign": {"agree": 3, "disagree": 0}, "on_each_pair's_order": {"agree": 2, "disagree": 0, "too_close_to_tell": 1}, "mean_difference": 8.77, "mean_absolute_difference_as_percent_of_the_mean_size": 20.4, "mean_absolute_difference_in_changes_between_members_as_percent_of_their_mean_size": 16.1}}}]}